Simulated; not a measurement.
{"reaction": "Al(CH3)3 + Si(NH2)4 → Al(CH3)2(NH2) + Si(CH3)(NH2)3", "site": "Si(NH2)4 stands for an amino group. The surface is silicon nitride.", "what": "Exchange. It breaks Al–C and Si–N, and makes Al–N and Si–C.", "about": "In area-selective deposition, unwanted growth often starts at a few sites or flaws of the surface that should stay bare. This is one first reaction at such a site, of a precursor, a fragment of one, an inhibitor, a co-reactant or a by-product. The second reactant is a small molecule that stands for one site of a surface, and its other groups only cap the bonds that would go on into the solid. It's free in the gas, so it lacks the solid's stiffness, crowding and neighbouring sites, and a cap that bends round and binds can set a value or a trend. Each molecule is taken as a monomer, though some dimerise, as many of Al's do. The entropies and rates are those of two free molecules, so they don't give a chance of sticking to a surface. The reaction was listed by rule, so the same pair may react faster in another way, and its molecules may never have been made. A complex may be held by a cap, and needn't be the lowest. Formulas show which atoms were joined at the start, and no multiple bonds.", "method": {"program": "PySCF 2.15.1, in Gaussian basis sets with density fitting. Elements beyond Kr have scalar-relativistic core potentials, and lighter ones no relativity.", "search": "The learned potential OrbMol-v2 searched each molecule's shapes, conformers and spins. It sought the path from random guesses with the bonds half made, and by drawing the free molecules together, and followed each saddle down on both sides. Isomers of one complex are taken to interconvert freely.", "structures": "The lowest few forms of each molecule and the lowest path's saddles were relaxed in ωB97X-D3(BJ), in def2-TZVP with def2-SVP on C and H. So were that path's intermediates, and the reactants' complex and the deepest one where the potential binds them by over 34 kJ/mol, in one whole spin. That functional also gave the harmonic vibrations (by finite differences), the dipoles, the Mayer bond orders and the Hirshfeld charges, whose free atoms are spherical, spin-restricted Hartree–Fock ones.", "energies": "Single points on those structures in def2-TZVPD, with no counterpoise correction. ωB97M-V is the main method, and each molecule has the spin that is lowest in it. Open shells are unrestricted, and so is a singlet saddle, pair's complex or molecule with a partly filled d shell, where ωB97X-D3(BJ) finds that lower. Those states were tested for stability only in that functional, from which the others start. The d⁰ molecules of Cr, Ru and Os were tested too, unless a doubt says otherwise, but are taken as open shells only where all four functionals prefer that by 8 kJ/mol or more, since exact exchange favours it. Other singlet molecules are restricted and untested. r²SCAN has no exact exchange, and usually puts barriers too low. Spin–orbit coupling is left out, but for the levels of free O, OH and halogen atoms, which are from separate first-order PBE0 runs in our DFT code.", "CCSD(T)": "On restricted Hartree–Fock orbitals with a frozen core, in def2-TZVPP, plus MP2's change on going to def2-QZVPP. It isn't extrapolated to a complete basis. Transition metals' outer s and p shells, and the d shells of Ga to Br and In to I, are correlated in these valence bases with no counterpoise correction, which overbinds their saddles and complexes (by up to 26 kJ/mol, or 39%, in a few tests in MP2).", "thermal_terms": "Ideal gases at 1 bar, of rigid rotors with unscaled harmonic vibrations, each in one conformer. The entropy of modes under about 100 cm⁻¹ is damped by Grimme's formula. All the methods share these terms.", "rates": "Transition-state theory from the free reactants over each saddle, with Eckart's tunnelling. That is in series with their meeting, as hard spheres 5 Å across, and with the products' parting, by detailed balance with such a meeting (or for a single product, with its falling apart at kT/h). They're forward rates, in the limit of high pressure, with any complex in a steady state. An error of 10 kJ/mol changes one eightfold at 300 °C. The shared entropies' error can be tenfold too, and isn't in the spread."}, "known_errors": ["Against measurements on small molecules, ωB97M-V missed three of our five marks. Its reaction enthalpies are off by 7 kJ/mol on average (8%) in 27 cases with no transition metal, which passed, and by 20 (24%) in 14 with one, which missed. Its 16 rates of abstraction are off threefold on average, which passed. Its 12 other rates are off twentyfold, and their changes between like cases by 106%, which missed. The worst are its only two of transition metals: Ti(NMe2)4 with NH3 is ten million times too slow, for no known reason, and Fe(CO)4 with H2, which changes spin, 20,000 times too fast. Its 20 activation energies are off by 7 kJ/mol (42%), which missed. In that order CCSD(T), which lacks that Ti case, is off by 6%, 16%, elevenfold, eightfold and 21%. Four more cases have no calculated rate. Nearly all the rates are of silanes and germanes, and none is of Mo, W, Ru, Rh or Ir, nor of an exchange between centres, a silylation, an addition to an oxo or a transfer of O.", "In 47 random cases with a rate, most of them small, a separate search from other random starts gave one over ten times higher in 1 (2%), by 300,000 times, and over ten times lower in 2.", "DFT refines only the potential's lowest saddle for a stage, unless that fails. ", "No site's model was checked against a measurement on a surface. So a small difference between two sites may be chance."], "molecules": {"Al(CH3)3": {"spin": "singlet", "reacting_bonds": ["Al–C 1.96 Å, order 1.05"], "dipole_D": 0.01, "symmetry_number": 6}, "Si(NH2)4": {"spin": "singlet", "reacting_bonds": ["Si–N 1.72 Å, order 1.18"], "charges_e": ["Si +0.46"], "dipole_D": 0.01, "symmetry_number": 4}, "Al(CH3)2(NH2)": {"spin": "singlet", "reacting_bonds": ["Al–N 1.78 Å, order 1.20"], "charges_e": ["Al +0.58"], "dipole_D": 0.51, "symmetry_number": 2}, "Si(CH3)(NH2)3": {"spin": "singlet", "reacting_bonds": ["Si–C 1.87 Å, order 1.12"], "charges_e": ["Si +0.45"], "dipole_D": 0.77, "symmetry_number": 1}}, "reaction_enthalpy_at_298_K_kJ_mol": {"ωB97M-V": -29.6, "PW6B95-D3(BJ)": -29.7, "PBE0-D3(BJ)": -29.5, "r²SCAN-D4": -30.9, "CCSD(T)": -31.0, "range": "1.5 kJ/mol, 5% of their mean size", "signs": "agree"}, "of_which_zero_point_kJ_mol": 1.3, "reaction_entropy_at_298_K_J_mol_K": 15.2, "ωB97M-V_reaction_free_energy_at_1_bar_kJ_mol": {"100 °C": -35.6, "200 °C": -37.6, "300 °C": -39.7, "400 °C": -41.9}, "paths": [{"whole_spin": "singlet", "tries": 224, "path": "The lowest found. A lower one may exist.", "stages": [{"saddle_between": "the reactants' complex and the products' complex, by descents on the potential, whose saddle is like this one", "imaginary_mode_cm-1": "200i", "enthalpy_over_the_free_reactants_at_298_K_kJ_mol": {"ωB97M-V": 29.2, "PW6B95-D3(BJ)": 23.4, "PBE0-D3(BJ)": 21.8, "r²SCAN-D4": 21.0, "range": "8.2 kJ/mol, 34% of their mean size", "signs": "agree"}, "of_which_zero_point_kJ_mol": 14.3, "entropy_at_298_K_J_mol_K": -196.0, "parting": ["Al–C 2.08 Å, order 0.68", "Si–N 1.92 Å, order 0.78"], "forming": ["Al–N 1.93 Å, order 0.64", "Si–C 2.35 Å, order 0.44"], "other_bonds_between_the_two": ["Al–Si 2.83 Å, order 0.13"], "charge_on_the_first_reactants_atoms_e": -0.1, "structure_Å": "Al 0.00 0.00 0.00; C 1.57 1.31 0.36; H 2.42 1.35 -0.33; H 1.64 2.14 1.07; H 1.80 0.43 1.02; C 0.36 -1.09 -1.59; H -0.58 -1.45 -2.06; H 0.93 -2.00 -1.32; H 0.93 -0.56 -2.36; C -0.52 -0.88 1.69; H 0.22 -1.63 2.01; H -0.63 -0.16 2.52; H -1.48 -1.41 1.59; N -0.14 2.24 -2.47; H 0.42 2.64 -3.21; H -0.65 1.43 -2.78; Si 0.12 2.70 -0.84; N 1.56 3.66 -1.17; H 1.99 4.14 -0.40; H 2.28 3.23 -1.73; N -0.61 3.92 0.14; H -0.28 4.87 0.07; H -1.55 3.88 0.50; N -1.24 1.44 -0.31; H -1.66 1.69 0.58; H -1.98 1.37 -0.99"}], "lowest_complexes_found": [{"what": "the products' complex", "enthalpy_over_the_free_reactants_at_298_K_kJ_mol": {"ωB97M-V": -124.7, "PW6B95-D3(BJ)": -123.5, "PBE0-D3(BJ)": -129.5, "r²SCAN-D4": -129.1, "range": "6.0 kJ/mol, 5% of their mean size", "signs": "agree"}, "entropy_at_298_K_J_mol_K": -163.6, "parting": ["Al–C 3.71 Å, order 0.00", "Si–N 3.44 Å, order 0.03"], "forming": ["Al–N 1.84 Å, order 0.95", "Si–C 1.86 Å, order 1.17"], "other_bonds_between_the_two": ["Al–N 2.06 Å, order 0.53"], "charge_on_the_first_reactants_atoms_e": -0.1}, {"what": "the reactants' complex", "enthalpy_over_the_free_reactants_at_298_K_kJ_mol": {"ωB97M-V": -104.3, "PW6B95-D3(BJ)": -102.6, "PBE0-D3(BJ)": -108.2, "r²SCAN-D4": -108.0, "range": "5.6 kJ/mol, 5% of their mean size", "signs": "agree"}, "entropy_at_298_K_J_mol_K": -173.7, "parting": ["Al–C 1.98 Å, order 1.02", "Si–N 1.79 Å, order 0.94"], "forming": ["Al–N 2.07 Å, order 0.51", "Si–C 3.90 Å, order 0.00"], "charge_on_the_first_reactants_atoms_e": -0.29}]}], "rates": {"°C": [100, 200, 300, 400], "log10_rate_constant_cm3_per_molecule_and_s": {"ωB97M-V": [-20.7, -19.6, -18.9, -18.4], "PW6B95-D3(BJ)": [-19.9, -19.0, -18.4, -17.9], "PBE0-D3(BJ)": [-19.7, -18.8, -18.2, -17.8], "r²SCAN-D4": [-19.6, -18.7, -18.2, -17.7], "range": [1.1, 0.9, 0.7, 0.7]}, "ωB97M-V_log10_chance_per_collision": [-11.2, -10.2, -9.5, -9.0], "ωB97M-V_limited_at_300_°C_by": "a saddle", "ωB97M-V_tunnelling_factor_at_the_highest_saddle": [1.0, 1.0, 1.0, 1.0]}, "run_times": ["search over shapes, conformers and spins, with the learned potential OrbMol-v2, 4 runs (12 to 14 atoms): 26 to 54 s each on 4 vCPUs (AMD EPYC).", "ωB97X-D3(BJ) relaxations and vibrations, and single points in four functionals, in PySCF, 2 runs (12 to 13 atoms): 320 to 350 s each on 4 vCPUs (AMD EPYC).", "ωB97X-D3(BJ) relaxations and vibrations, and single points in four functionals, in PySCF, 2 runs (13 to 14 atoms): 249 to 269 s each on 8 vCPUs (AMD EPYC).", "search for a reaction's path, with the learned potential OrbMol-v2, 2 runs (26 atoms): 1,023 to 1,339 s each on 16 vCPUs (AMD EPYC).", "ωB97X-D3(BJ) saddle search and vibrations, and single points in four functionals, in PySCF (26 atoms): 1,685 s on 16 vCPUs (Intel Xeon).", "ωB97X-D3(BJ) relaxation of a complex, its vibrations, and single points in four functionals, in PySCF, 2 runs (26 atoms): 1,269 to 1,674 s each on 16 vCPUs (AMD EPYC).", "CCSD(T) in a triple-zeta basis, and MP2 in that and a quadruple-zeta one, in PySCF, 4 runs (12 to 14 atoms): 321 to 657 s each on 8 vCPUs (AMD EPYC, Intel Xeon)."]}